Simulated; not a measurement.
{"formula": "La3YTe6", "space_group": "Pnnm", "property": "effective masses", "method": {"name": "r²SCAN+rVV10 without spin–orbit coupling or phonons, as the bare bands' conductivity masses, averaged over each edge's carriers at 300 K", "program": "The DFT code and BoltzTraP2 26.3.1"}, "notes": ["A carrier's mass is the harmonic mean over directions.", "The distance to the next band is the least at one k-point, among the states within 0.1 eV of the edge.", "Spin–orbit coupling on its heavy atoms can change the masses markedly.", "The remaining notes are on the crystal's structure and ground state.", "The ground state's band edges weren't searched for again with spin–orbit coupling, so its gap with that may be too wide. The ground state's two gaps alone don't show whether spin–orbit coupling has inverted the bands.", "With spin–orbit coupling a gap in r²SCAN+rVV10 is usually too narrow, unless the bands are inverted, so it needn't be nearer the real one than the gap without."], "caution": "Some of these results are doubtful; see the notes after them.", "values": {"electron_mass_mₑ": 0.41, "electron_masses_by_direction_mₑ": {"along c": 0.29, "along b": 0.46, "along a": 0.61}, "electron_density_of_states_mass_mₑ": 0.4, "effective_density_of_conduction_states_at_300_K_per_cm3": 6.5e+18, "conduction_bottom_at": "Γ", "distance_to_the_next_conduction_band_eV": 0.17, "hole_mass_mₑ": 0.41, "hole_masses_by_direction_mₑ": {"along b": 0.21, "along c": 0.73, "along a": 0.81}, "hole_density_of_states_mass_mₑ": 0.45, "effective_density_of_valence_states_at_300_K_per_cm3": 7.7e+18, "valence_top_at": "Γ", "distance_to_the_next_valence_band_eV": 0.08}, "structure": {"cell": {"a": 15.744, "b": 19.221, "c": 4.44}, "sites": [["La", "4g", 0.2499, 0.1, 0], ["La", "4g", 0.3212, 0.8493, 0], ["La", "4g", 0.4499, 0.2803, 0], ["Y", "2a", 0, 0, 0], ["Y", "2c", 0, 0.5, 0], ["Te", "4g", 0.1044, 0.2445, 0], ["Te", "4g", 0.1262, 0.8878, 0], ["Te", "4g", 0.1885, 0.7112, 0], ["Te", "4g", 0.1909, 0.4765, 0], ["Te", "4g", 0.4072, 0.581, 0], ["Te", "4g", 0.4745, 0.1075, 0]], "relaxed_in": "r²SCAN+rVV10", "starting_structure": "a guess, made by putting other elements into another crystal's structure, and relaxing or resizing it with learned potentials"}, "ground_state": {"method": "r²SCAN+rVV10", "program": "dft", "energy_above_hull_meV_per_atom": 0, "magnetic_order": "none"}, "notes_on_the_results": {"notes": ["Spin–orbit coupling may invert these bands, which would make these masses false.", "The remaining notes are on the crystal's structure and ground state.", "In r²SCAN+rVV10, a gap as narrow as this crystal's is often half the real one, or less."], "on_the_method": {"known_error": "Spin–orbit coupling takes much of this crystal's gap, so these masses can be far off, which our tests don't cover."}}, "run_times": {"this_property": ["r²SCAN+rVV10 single point with band energies, 6 runs (40 atoms, 16 k-points): from 62 s (bands at 18 k-points) to 10 min (bands at 320 k-points) on 16 vCPUs, summing to 26 min.", "BoltzTraP2, band interpolation and Boltzmann transport (40 atoms, 10 bands, 294 irreducible k-points): 6 s on 4 vCPUs (AMD EPYC).", "Together these used 7.0 vCPU-hours."]}}